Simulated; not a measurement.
{"formula": "FeRh6Ir", "space_group": "Fm-3m", "property": "altermagnetism and spin splitting", "method": {"name": "r²SCAN", "program": "dft", "known_error": "Its classing of a given order agreed with a second analysis for all 137 antiferromagnets in our tests, so it is as sure as the calculated order and structure."}, "notes": ["The values leave out spin–orbit coupling.", "The remaining notes are on the crystal's structure and ground state.", "r²SCAN can give a metal moments that are too large, or that the real one lacks, and can choose the wrong order."], "caution": "The crystal's structure or ground state is in some doubt; see the notes after the results.", "structure": {"cell": {"a": 7.59}, "sites": [["Fe", "4a", 0, 0, 0], ["Rh", "24d", 0, 0.25, 0.25], ["Ir", "4b", 0.5, 0.5, 0.5]], "relaxed_in": "r²SCAN", "starting_structure": "a guess, made by putting other elements into another crystal's structure, and relaxing or resizing it with learned potentials"}, "values": {"is_altermagnet": false, "largest_spin_moment_within_a_sphere_μB": 3.49}, "ground_state": {"method": "r²SCAN", "program": "dft", "energy_above_hull_meV_per_atom": 0, "magnetic_order": "antiferromagnetic"}, "notes_on_the_results": {"notes": ["In the calculated order, spins are opposed in 2/3 of the Fe–Fe pairs at 5.37 Å and in none at 7.59 Å. The real crystal's pattern can be another.", "It isn't an altermagnet, since a translation takes one spin's atoms to the other's, which makes the two spins' bands the same at every k-point. None of the orders that were searched is one.", "The remaining notes are on the crystal's structure and ground state.", "In its magnetic order, a distortion strains the crystal by up to 0.2%, which is averaged out in the structure that is given."]}}